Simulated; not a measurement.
{"material": "Fd-3m MgCu₂(100) on P4₂/mnm MnF₂(100)", "family": "metals on semiconductors and insulators", "design": {"substrate": "MnF2", "film": "MgCu2", "fit": 1}, "method": "One abrupt interface between two stoichiometric slabs in vacuum, at 0 K, with the film strained to the substrate. Indices are on the axes of each space group's standard setting. Each crystal was relaxed beforehand in r²SCAN+rVV10 in VASP. The learned potential PET-MAD ranked its faces and endings, and with D3 chose the arrangement, and but for magnetic metals and some other magnets set the film's thinning and inner displacements and each slab's far face, which DFT holds as they are. r²SCAN+rVV10 in our DFT code (PAW, 480 eV, dipole correction) relaxed up to 6 Å on each side of the interface, and the same atoms of each slab alone, for up to three pairs of endings. The values are those of the pair with the highest work of separation less the cost of its two cuts, which is the potential's less what the bare slabs gain in DFT. Band edges are those of the unstrained bulk crystals in HSE06, plus any spin–orbit shift from r²SCAN in VASP, lined up by the atoms' potentials in each slab's middle, and followed to the interface along any field there.", "check_against_measurements": {"summary": "The barriers were compared with published measurements on 249 pairs, whatever face was measured and with a pair's two barriers related by its measured gap, and were 0.45 eV off for electrons and 0.53 for holes (root mean square), with the largest misses on wide gaps. Their differences between two substrates under one metal beat predicting none, though for electrons only narrowly without the gaps of over 5 eV, but those between two metals on one substrate didn't: they were 0.44 eV off against 0.38, though 70% of those measured at 0.2 eV or more had the right sign. The works were compared with those of 62 pairs, mostly from liquid drops on ceramics or glass and then raised by 28% (the median by which the solid metals' calculated surface energies exceed their liquids' measured surface tensions), and were 0.76 J/m² too high on average, most of all on nitrides, SiC and diamond, and their differences were worse than predicting none (1.04 against 0.54 J/m²). The dipole is unchecked. Where two metals' barriers were calculated to differ by 0.65 eV or more, the measured difference was typically a third of that, so a ranking of metals is the calculation's, and may not hold in real contacts. The 25 electron barriers that were calculated at 0.6 eV or less, with 1.5 eV or more for holes, were 0.5 eV too low on average. About a fifth of the library was added after this comparison: most of its magnets, ordered alloys and semimetals, every crystal of over 24 atoms, and those with Pr, Nd or a noble gas. Eleven electron barriers with those metals, seven of them Cr's, were then 0.77 eV off, or 0.43 without Cr on BN, which was 2.2 eV too low. Three more were stopped unfinished.", "properties": {"electron barrier": {"bar": "missed, with an error in a change of substrate of 0.63 eV, against a bar of 0.40 and 1.31 for predicting no change", "least_change_taken_as_resolved": "0.65 eV"}, "hole barrier": {"bar": "missed, with an error in a change of substrate of 0.80 eV, against a bar of 0.40 and 1.71 for predicting no change", "least_change_taken_as_resolved": "0.8 eV"}}, "failed": {"a barrier's change between two metals on one substrate": "an error of 0.44 eV, against a bar of 0.40 and 0.38 for predicting no change", "work of separation": "an error in a change of 1.04 J/m², against a bar of 0.45 and 0.54 for predicting no change"}}, "known_limit": "Against measurements of liquid metals on crystals with a gap, this method's works of separation did worse than predicting no change. They are those of ideal, clean faces, and can be many times the measured ones, above all on diamond, SiC and nitrides.", "warnings": ["HSE06 can miss a magnet's gap by over 1 eV. It makes those of iron(III)'s and chromium(III)'s oxides too wide, and those of manganese(II)'s compounds too narrow.", "Nothing tests how far the two crystals would react in time, or whether this interface could be grown. Other faces, endings or oxygen contents can give very different values."], "substrate": {"formula": "MnF2", "space_group": "P4_2/mnm", "lattice_lengths_A": [4.835, 4.835, 3.29], "face": "(100)", "cells_in_the_ending": 1, "outer_planes_before_relaxing": "F, Mn at 0.9 Å, F at 1.9 Å, F at 2.4 Å", "on_the_relaxed_bare_face": "each element's outermost atom lies at a depth of 0.0 Å for F and 0.9 Å for Mn", "space_group_note": "The group is that without the spins. The cell was relaxed in a magnetic order of lower symmetry.", "hse06_gap_eV": 4.82, "r2scan_rvv10_gap_without_spin_orbit_coupling_eV": 2.88, "spin_orbit_coupling_included": false, "bare_ionisation_energy_eV": 7.56, "bare_electron_affinity_eV": 2.74}, "film": {"formula": "MgCu2", "space_group": "Fd-3m", "lattice_lengths_A": [6.94, 6.94, 6.94], "face": "(100)", "cells_in_the_ending": 1, "outer_planes_before_relaxing": "Mg, Cu₂ at 0.9 Å, Mg at 1.7 Å, Cu₂ at 2.6 Å", "on_the_relaxed_bare_face": "each element's outermost atom lies at a depth of 0.0 Å for Mg and 0.8 Å for Cu", "note": "The lattice lengths are the unstrained crystal's, and the bare levels the strained film's.", "bare_work_function_eV": 3.73}, "fit": "2 cells of MgCu₂(100) on 3 of MnF₂(100), with [011] along [010], in 47.7 Å² and 114 atoms; the film is strained by +0.6% and −1.5% in the plane and +0.6% along its normal", "values": {"electron_barrier_eV": 2.37, "hole_barrier_eV": 2.45, "work_of_separation_J_per_m2": 1.3, "shortest_distance_across_A": 1.87, "interface_dipole_eV": -1.38}, "standard_errors": {"work_of_separation_J_per_m2": 0.17, "electron_barrier_eV": 0.14, "hole_barrier_eV": 0.14, "interface_dipole_eV": 0.43, "shortest_distance_across_A": 0.07}, "definitions": {"electron_barrier_eV": "The substrate's conduction edge less the Fermi level.", "hole_barrier_eV": "The Fermi level less the substrate's valence edge.", "work_of_separation_J_per_m2": "The energy to part the interface into two relaxed slabs, with the film still strained.", "shortest_distance_across_A": "The shortest distance between an atom of the substrate and one of the film.", "interface_dipole_eV": "How far joining raises the film's levels against the substrate's, from where a common vacuum level puts them.", "standard_errors": "Rough allowances for tied endings, a field in a slab, charge in r²SCAN's bands or a semimetal's gap on the k-mesh. They aren't statistical, and leave out the method's own error."}, "search": ["the learned potential PET-MAD, with D3's dispersion, relaxed 32 placings of 2 pairs of endings, and has a work of separation of 1.49 J/m² for this one", "MnF₂ ends, before relaxing and in one cell of its face, in F, Mn at 0.9 Å, F at 1.9 Å, F at 2.4 Å", "MgCu₂ ends, before relaxing and in one cell of its face, in Mg, Cu₂ at 0.9 Å, Mg at 1.7 Å, Cu₂ at 2.6 Å", "the potential has no spin, and was given Zn in place of Mn", "in the search, magnetic MnF₂ kept its bulk's structure throughout"], "other_endings": ["in the same DFT with MgCu₂ ending in Cu₂, Mg at 0.9 Å, Cu₂ at 1.7 Å, Mg at 2.6 Å, which ranks 0.34 J/m² behind: electron barrier 2.09 eV, hole barrier 2.72 eV, dipole −0.53 eV and work of separation 0.97 J/m², with a bare work function of 4.31 eV for MgCu₂ and Mg–F nearest across (its joined cell's furthest atom, of F, moved 0.41 Å)", "another pair of endings ties with the first, in this ranking or in the potential's alone, so its values could have come first"], "bonding": "shortest distance across 1.87 Å (Mg–F, the film's atom first); contacts within 1.17 times their covalent radii and 0.7 Å of both atoms' shortest: Mg–F 6.3 per nm² at 1.87–1.96 Å, Cu–Mn 12.6 per nm² at 2.64–3.13 Å", "magnetism": ["bulk MnF₂ is antiferromagnetic, with 4.6 µB on Mn, which came lowest from 7 collinear starts in VASP's r²SCAN before it was relaxed, by 15 meV for each magnetic atom; longer and non-collinear orders weren't tried, and the real crystal's may differ", "in our DFT code's spheres, which differ from VASP's, its magnetic atoms nearest the interface have 4.1 to 4.2 µB on Mn, against 4.1 µB on Mn at the bare face; inside the slab they have 4.2 µB on Mn", "MnF₂'s cells are counted as magnetic ones, and its slab's moments needn't cancel", "with spins started as in the bulk, the joined cell has −0.4 µB, and its parts 0.0"], "moments_of_the_structures_atoms_bohr_magnetons": [-0.07, -4.18, -0.02, 0.02, 4.2, 0.03, -0.03, -4.2, -0.03, 0.03, 4.2, 0.03, -0.03, -4.2, -0.03, 0.03, 4.2, 0.03, -0.03, -4.24, -0.03, 0.03, 4.15, 0.04, -0.07, -4.18, -0.02, 0.02, 4.2, 0.03, -0.03, -4.2, -0.03, 0.03, 4.2, 0.03, -0.03, -4.2, -0.03, 0.03, 4.2, 0.03, -0.03, -4.18, -0.03, 0.04, 4.15, 0.05, -0.07, -4.18, -0.02, 0.02, 4.2, 0.03, -0.03, -4.2, -0.03, 0.03, 4.2, 0.03, -0.03, -4.2, -0.03, 0.03, 4.19, 0.03, -0.02, -4.18, -0.02, 0.04, 4.06, 0.05, -0.0, -0.0, 0.0, -0.0, 0.0, 0.0, -0.0, 0.0, 0.0, -0.0, 0.0, 0.0, -0.0, 0.0, -0.0, -0.0, -0.0, -0.0, 0.03, 0.01, -0.0, -0.0, -0.0, 0.0, -0.0, -0.0, 0.0, 0.0, -0.0, 0.0, -0.0, 0.0, 0.0, 0.0, -0.0, -0.0, -0.01, -0.0, -0.0, 0.01, 0.03, -0.0], "structure": {"cell_A": [[0.0, 4.835, 0.0], [-9.869, 0.0, 0.0], [0.0, 0.0, 44.8]], "symbols": "F Mn F F Mn F F Mn F F Mn F F Mn F F Mn F F Mn F F Mn F F Mn F F Mn F F Mn F F Mn F F Mn F F Mn F F Mn F F Mn F F Mn F F Mn F F Mn F F Mn F F Mn F F Mn F F Mn F F Mn F Cu Cu Mg Cu Cu Mg Cu Cu Mg Cu Cu Mg Cu Cu Mg Cu Cu Mg Cu Cu Mg Cu Cu Mg Cu Cu Mg Cu Cu Mg Cu Cu Mg Cu Cu Mg Cu Cu Mg Cu Cu Mg", "substrate_atoms": 72, "positions_from_the_learned_potential_A": [[-6.58, 1.47, 6.97], [-4.93, 2.42, 7.92], [-6.58, 3.37, 8.86], [-4.93, 0.95, 9.39], [-6.58, 4.84, 10.33], [-4.93, 3.89, 11.28], [-6.58, 1.47, 11.8], [-4.93, 2.42, 12.75], [-6.58, 3.37, 13.7], [-4.93, 0.95, 14.22], [-6.58, 4.84, 15.17], [-4.93, 3.89, 16.12], [-6.58, 1.47, 16.64], [-4.93, 2.42, 17.59], [-6.58, 3.37, 18.54], [-4.93, 0.95, 19.06], [-6.58, 0.0, 20.0], [-4.93, 3.89, 20.95], [-6.58, 1.47, 21.47], [-4.93, 2.42, 22.42], [-6.58, 3.37, 23.37], [-4.93, 0.95, 23.89], [-6.58, 0.0, 24.84], [-4.93, 3.89, 25.79], [-3.29, 1.47, 6.97], [-1.64, 2.42, 7.92], [-3.29, 3.37, 8.86], [-1.64, 0.95, 9.39], [-3.29, 4.84, 10.33], [-1.64, 3.89, 11.28], [-3.29, 1.47, 11.8], [-1.64, 2.42, 12.75], [-3.29, 3.37, 13.7], [-1.64, 0.95, 14.22], [-3.29, 4.84, 15.17], [-1.64, 3.89, 16.12], [-3.29, 1.47, 16.64], [-1.64, 2.42, 17.59], [-3.29, 3.37, 18.54], [-1.64, 0.95, 19.06], [-3.29, 0.0, 20.0], [-1.64, 3.89, 20.95], [-3.29, 1.47, 21.47], [-1.64, 2.42, 22.42], [-3.29, 3.37, 23.37], [-1.64, 0.95, 23.89], [-3.29, 0.0, 24.84], [-1.64, 3.89, 25.79], [0.0, 1.47, 6.97], [-8.22, 2.42, 7.92], [0.0, 3.37, 8.86], [-8.22, 0.95, 9.39], [0.0, 4.84, 10.33], [-8.22, 3.89, 11.28], [0.0, 1.47, 11.8], [-8.22, 2.42, 12.75], [0.0, 3.37, 13.7], [-8.22, 0.95, 14.22], [0.0, 4.84, 15.17], [-8.22, 3.89, 16.12], [0.0, 1.47, 16.64], [-8.22, 2.42, 17.59], [0.0, 3.37, 18.54], [-8.22, 0.95, 19.06], [0.0, 0.0, 20.0], [-8.22, 3.89, 20.95], [0.0, 1.47, 21.47], [-8.22, 2.42, 22.42], [0.0, 3.37, 23.37], [-8.22, 0.95, 23.89], [0.0, 0.0, 24.84], [-8.22, 3.89, 25.79], [-1.29, 2.83, 37.83], [-3.66, 2.83, 37.83], [-2.47, 0.41, 37.16], [-4.94, 1.62, 36.21], [-4.94, 4.04, 36.22], [-2.47, 2.83, 35.34], [-3.7, 0.41, 34.51], [-1.24, 0.41, 34.5], [-4.94, 2.83, 33.63], [-2.47, 4.04, 32.78], [-2.47, 1.62, 32.78], [-4.94, 0.4, 31.92], [-1.23, 2.84, 31.04], [-3.7, 2.82, 31.08], [-2.46, 0.4, 30.22], [-4.94, 1.55, 29.42], [-4.94, 3.97, 29.3], [-2.45, 2.83, 28.53], [-3.62, 0.45, 27.7], [-1.25, 0.57, 27.49], [-4.94, 2.43, 26.89], [-6.22, 2.83, 37.83], [-8.59, 2.83, 37.83], [-7.4, 0.41, 37.16], [-0.01, 1.62, 36.21], [-0.01, 4.04, 36.22], [-7.41, 2.83, 35.34], [-8.64, 0.41, 34.51], [-6.18, 0.41, 34.5], [-0.01, 2.83, 33.63], [-7.41, 4.04, 32.78], [-7.41, 1.62, 32.78], [-0.0, 0.41, 31.89], [-6.18, 2.82, 31.08], [-8.65, 2.84, 31.04], [-7.42, 0.4, 30.22], [-0.01, 1.65, 29.26], [-0.0, 4.07, 29.22], [-7.43, 2.84, 28.55], [-8.62, 0.57, 27.51], [-6.26, 0.43, 27.7], [-9.86, 2.8, 26.63]], "relaxed_positions_A": [[-6.58, 1.47, 6.97], [-4.93, 2.42, 7.92], [-6.58, 3.37, 8.86], [-4.93, 0.95, 9.39], [-6.58, 4.84, 10.33], [-4.93, 3.89, 11.28], [-6.58, 1.47, 11.8], [-4.93, 2.42, 12.75], [-6.58, 3.37, 13.7], [-4.93, 0.95, 14.22], [-6.58, 4.84, 15.17], [-4.93, 3.89, 16.12], [-6.58, 1.47, 16.64], [-4.93, 2.42, 17.59], [-6.58, 3.37, 18.54], [-4.93, 0.95, 19.06], [-6.58, 0.0, 20.0], [-4.93, 3.85, 20.96], [-6.52, 1.43, 21.54], [-4.93, 2.47, 22.56], [-6.66, 3.51, 23.26], [-4.94, 1.0, 24.12], [-6.66, -0.09, 24.97], [-4.94, 3.45, 25.12], [-3.29, 1.47, 6.97], [-1.64, 2.42, 7.92], [-3.29, 3.37, 8.86], [-1.64, 0.95, 9.39], [-3.29, 4.84, 10.33], [-1.64, 3.89, 11.28], [-3.29, 1.47, 11.8], [-1.64, 2.42, 12.75], [-3.29, 3.37, 13.7], [-1.64, 0.95, 14.22], [-3.29, 4.84, 15.17], [-1.64, 3.89, 16.12], [-3.29, 1.47, 16.64], [-1.64, 2.42, 17.59], [-3.29, 3.37, 18.54], [-1.64, 0.95, 19.06], [-3.29, 0.0, 20.0], [-1.66, 3.81, 20.83], [-3.35, 1.43, 21.54], [-1.67, 2.42, 22.36], [-3.21, 3.52, 23.26], [-1.7, 0.98, 23.93], [-3.21, -0.09, 24.97], [-1.35, 3.41, 25.3], [0.0, 1.47, 6.97], [-8.22, 2.42, 7.92], [0.0, 3.37, 8.86], [-8.22, 0.95, 9.39], [0.0, 4.84, 10.33], [-8.22, 3.89, 11.28], [0.0, 1.47, 11.8], [-8.22, 2.42, 12.75], [0.0, 3.37, 13.7], [-8.22, 0.95, 14.22], [0.0, 4.84, 15.17], [-8.22, 3.89, 16.12], [0.0, 1.47, 16.64], [-8.22, 2.42, 17.59], [0.0, 3.37, 18.54], [-8.22, 0.95, 19.06], [0.0, 0.0, 20.0], [-8.21, 3.81, 20.83], [-0.0, 1.35, 21.58], [-8.2, 2.42, 22.36], [-0.0, 3.54, 23.01], [-8.17, 0.98, 23.93], [-0.0, 0.05, 24.57], [-8.52, 3.41, 25.3], [-1.28, 2.67, 37.73], [-3.65, 2.67, 37.73], [-2.47, 0.26, 37.06], [-4.94, 1.46, 36.11], [-4.94, 3.89, 36.11], [-2.47, 2.67, 35.24], [-3.7, 0.26, 34.4], [-1.24, 0.26, 34.4], [-4.94, 2.67, 33.53], [-2.47, 3.88, 32.68], [-2.47, 1.46, 32.68], [-4.94, 0.25, 31.79], [-1.23, 2.68, 30.92], [-3.7, 2.68, 30.96], [-2.45, 0.26, 30.08], [-4.94, 1.45, 29.26], [-4.94, 3.85, 29.18], [-2.46, 2.7, 28.33], [-3.65, 0.28, 27.55], [-1.28, 0.35, 27.39], [-4.94, 2.43, 26.68], [-6.22, 2.67, 37.73], [-8.59, 2.67, 37.73], [-7.4, 0.26, 37.06], [-0.0, 1.46, 36.11], [-0.0, 3.89, 36.11], [-7.4, 2.67, 35.24], [-8.63, 0.26, 34.4], [-6.17, 0.26, 34.4], [-0.0, 2.67, 33.53], [-7.4, 3.88, 32.68], [-7.4, 1.46, 32.68], [-0.0, 0.26, 31.77], [-6.18, 2.68, 30.96], [-8.65, 2.68, 30.92], [-7.42, 0.26, 30.08], [-0.0, 1.49, 29.12], [-0.0, 3.89, 29.09], [-7.41, 2.7, 28.33], [-8.6, 0.35, 27.39], [-6.22, 0.28, 27.55], [-9.87, 2.62, 26.47]], "largest_force_eV_per_A": 0.059}, "run_times": ["structure search with the learned potential PET-MAD and D3 (114 atoms): 233 s on 16 vCPUs (AMD EPYC).", "r²SCAN+rVV10 potentials and edges of a bulk crystal in our DFT code (6 atoms): 6 s on 16 vCPUs (AMD EPYC).", "HSE06 band edges of a bulk crystal in our DFT code (6 atoms): 20 s on 16 vCPUs (Intel Xeon).", "r²SCAN+rVV10 relaxation of a slab in our DFT code, 6 runs (42 to 114 atoms): 41 to 3,649 s each on 16 vCPUs (Intel Xeon).", "r²SCAN+rVV10 single point of a slab in our DFT code, 2 runs (114 atoms): 354 to 740 s each on 60 vCPUs (AMD EPYC, Intel Xeon).", "r²SCAN+rVV10 single point of a slab in our DFT code, 3 runs (42 to 72 atoms): 44 to 142 s each on 16 vCPUs (AMD EPYC, Intel Xeon)."]}